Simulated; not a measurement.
{"subject": "Segregation of F to the Σ5 (310)[001] symmetric tilt boundary of W (bcc)", "series": ["Guests at the Σ5 (310)[001] symmetric tilt boundary of W (bcc), in which the guest changes", "F at the grain boundaries of W (bcc), in which the boundary changes", "F at the Σ5 (310)[001] symmetric tilt boundary of bcc metals, in which the host changes"], "method": "Plane-wave PAW r²SCAN, at a cutoff of 570 eV, with no spin–orbit coupling, zero-point energy or entropy. The periodic cell has 130 sites and one guest for every 0.79 nm² of the boundary, 9.4 Å from its images. Its size is fixed, and its second boundary, whose atoms are held, is 13.3 Å away. The learned potential PET-MAD proposed forms at the boundary from 56 starts. r²SCAN relaxed 9 of those forms, mostly the likeliest to be lowest. The perfect crystal, in a cell of 128 sites, was searched likewise. The starts had the guest both on sites and in holes, and an atom that it replaces goes to the perfect crystal. A guest beside a vacancy wasn't tried, and a large one may lie lower there. Relaxations ran to 0.015 eV/Å, looser than the program's default, on 5 k-points with a Gaussian smearing of 0.25 eV. Each energy is a single point on 26 k-points, at a smearing of 0.15 eV, with a search for lower electronic states, extrapolated to no smearing. In those the program solves a few k-points and interpolates to the rest, which isn't its default, and the search's trials take a coarser mesh. The other cells' meshes are about as dense. The other methods are such single points on r²SCAN's lowest structures, scaled to their own volume of W: PBEsol (510 eV, lengths × 0.9952) and RPBE (510 eV, lengths × 1.0091). Neighbours are an element's atoms up to 1.25 times as far as its nearest. A segregation energy is a form's energy less that of the guest's lowest form in the perfect crystal, so a negative one means that the boundary binds it. Whether the guest would dissolve or precipitate isn't tested.", "known_errors": "In our tests on 14 cases in metals, twice the area moved the lowest segregation energy by 0.04 eV on average (6% of the mean size, and at most 0.20 eV), and the change in the work of separation by 0.05 eV on average (5% of the mean size, and at most 0.39 eV). Harder searches on other potentials found a form over 0.05 eV lower, in the bulk or at the boundary, in none of 40 random cases, and on the faces in 1 of 40.", "lab_check": "This sort missed its lab check, of segregation energies in metals. Differences between guests' enthalpies in one metal were off by 0.43 eV, or 139% of their measured size. The median of three of our higher-energy boundaries stood for a polycrystal. Ours is the lowest site's energy at 0 K, while a measurement is made hot, and averages over many sites.", "clean_boundary": {"method": "r²SCAN", "crystal": "bcc", "sigma": 5, "disorientation_deg": 36.87, "energy_J_m2": 2.387, "excess_volume_A": 0.31, "work_of_separation_J_m2": 5.77, "roomiest_hole_radius_A": 2.23, "roomiest_hole_radius_in_the_bulk_A": 1.77, "repeat_in_coincidence_cells": 1, "found_by": "A search of 2,115 trials on interatomic potentials, ranked by the learned PET-MAD, varied the grains' slide, the boundary's number of atoms and its repeat, at the crystal's composition. r²SCAN relaxed the lowest candidates, and this is the lowest of those that ended soundly, or the simplest that ties with it."}, "in_the_perfect_crystal": [{"form": "in place of W", "r²SCAN": {"site_without_the_guest": {"neighbours": "14 W at a mean 2.92 Å", "Voronoi_volume_A3": 15.9}, "guest_off_that_site_A": 1.06, "guest_to_neighbours_A": {"W": [2.19, 2.34, 2.34, 2.34, 2.34]}, "guest_Voronoi_volume_A3": 14.9, "largest_move_of_the_host_A": 0.08, "guest_Bader_charge_e": -0.79}}, {"form": "interstitial", "r²SCAN": {"nearest_site_of_the_clean_cell_A": 1.77, "guest_to_neighbours_A": {"W": [2.01, 2.01, 2.02, 2.02]}, "guest_Voronoi_volume_A3": 10.8, "largest_move_of_the_host_A": 0.25, "guest_Bader_charge_e": -0.84, "above_the_lowest_eV": 0.59}}], "at_the_boundary": [{"form": "interstitial, on the plane", "such_places_per_nm2": 6.3, "r²SCAN": {"nearest_site_of_the_clean_cell_A": 1.82, "guest_to_neighbours_A": {"W": [2.11, 2.11, 2.25, 2.25]}, "guest_Voronoi_volume_A3": 12.8, "largest_move_of_the_host_A": 0.33, "guest_Bader_charge_e": -0.83, "segregation_energy_eV": -2.91}}, {"form": "interstitial, 0.3 Å from the plane", "such_places_per_nm2": 12.6, "r²SCAN": {"nearest_site_of_the_clean_cell_A": 1.84, "guest_to_neighbours_A": {"W": [2.08, 2.13, 2.17, 2.17]}, "guest_Voronoi_volume_A3": 12.9, "largest_move_of_the_host_A": 0.3, "guest_Bader_charge_e": -0.83, "segregation_energy_eV": -2.51}}, {"form": "interstitial, 0.9 Å from the plane", "such_places_per_nm2": 12.6, "r²SCAN": {"nearest_site_of_the_clean_cell_A": 1.56, "guest_to_neighbours_A": {"W": [2.02, 2.04, 2.17, 2.17]}, "guest_Voronoi_volume_A3": 13.3, "largest_move_of_the_host_A": 0.47, "guest_Bader_charge_e": -0.83, "segregation_energy_eV": -2.25}}, {"form": "in place of W, 1.2 Å from the plane", "such_places_per_nm2": 12.6, "r²SCAN": {"site_without_the_guest": {"neighbours": "11 W at a mean 2.89 Å", "Voronoi_volume_A3": 16.9}, "guest_off_that_site_A": 0.56, "guest_to_neighbours_A": {"W": [2.05, 2.21]}, "guest_Voronoi_volume_A3": 16.2, "largest_move_of_the_host_A": 0.17, "guest_Bader_charge_e": -0.78, "segregation_energy_eV": -2.05}}], "lowest_form": {"segregation_energy_eV": {"r²SCAN": -2.91, "PBEsol": -2.78, "RPBE": -2.57}, "agreement": "The methods agree on the sign. In r²SCAN, PBEsol and RPBE the boundary binds the guest. They span 0.34 eV, or 12% of the largest."}, "cohesion": {"method": "The cell is parted at the weakest cut that was found for the clean boundary (others may be as weak) by 13 Å of vacuum, with a dipole correction, and relaxed. The change in the work of separation is the guest's energy on the faces less that in its lowest form at the boundary (Rice and Wang's measure), so a positive one strengthens it and a negative one embrittles it. This is ideal brittle parting, with no plasticity, and it matters only as far as the guest gathers there. r²SCAN relaxed 3 of the potential's forms on the faces.", "lab_check": "This sort passed its lab check, of the sign of a guest's effect on cohesion in metals. Most of those measurements are loose, and the size of the change is unchecked.", "with_the_guest_in_its_lowest_form_on_or_just_under_either_face": {"form": "added, 2.0 Å beyond the outermost plane of a face", "r²SCAN": {"guest_to_neighbours_A": {"W": [1.88]}, "largest_move_of_the_host_A": 0.14, "guest_Bader_charge_e": -0.68, "change_in_work_function_eV": 0.42, "segregation_energy_eV": -7.17}, "change_in_work_of_separation_eV_per_guest": {"r²SCAN": -4.26, "PBEsol": -4.15, "RPBE": -4.47}, "at_this_coverage": {"r²SCAN": {"J_m2": -0.86, "percent_of_the_clean_work": -14.9}}, "agreement": "The methods agree on the sign. In r²SCAN, PBEsol and RPBE it lowers the work of separation of the boundary. They span 0.32 eV, or 7% of the largest."}, "with_the_guest_left_where_that_cut_finds_it": {"form": "added, 1.6 Å beyond the outermost plane of a face", "r²SCAN": {"guest_to_neighbours_A": {"W": [2.13, 2.14]}, "largest_move_of_the_host_A": 0.12, "guest_Bader_charge_e": -0.75, "change_in_work_function_eV": 0.16, "segregation_energy_eV": -6.97}, "change_in_work_of_separation_eV_per_guest": {"r²SCAN": -4.06, "PBEsol": -3.95, "RPBE": -4.15}, "at_this_coverage": {"r²SCAN": {"J_m2": -0.82, "percent_of_the_clean_work": -14.2}}, "agreement": "The methods agree on the sign. In r²SCAN, PBEsol and RPBE it lowers the work of this parting, which isn't the easiest. They span 0.20 eV, or 5% of the largest."}}, "structure": {"about": "The lowest form at the boundary, relaxed in r²SCAN, in Å, from the guest outwards. The boundary is normal to z.", "cell": [[7.922, 5.011, 0.0], [-7.922, 5.011, 0.0], [0.0, 0.0, 26.677]], "atoms": "F 0.00 0.00 0.00; W -1.87 -0.98 0.13; W 1.87 -0.98 -0.13; W 0.33 0.05 -2.23; W -0.33 0.05 2.23; W -1.25 2.10 -1.26; W 1.26 2.11 1.27; W 1.98 2.10 -1.24; W -1.98 2.10 1.24; W 0.40 -2.97 -1.23; W -0.40 -2.97 1.23; W -2.86 0.04 -2.17; W 2.86 0.04 2.17; W -1.25 -1.93 -3.15; W 1.26 -1.93 3.16; W 0.00 4.09 0.00; W 3.49 0.05 -2.18; W -3.49 0.05 2.18; W 1.92 -1.94 -3.19; W -1.91 -1.94 3.19; W -2.82 -2.96 -1.24; W 2.82 -2.96 1.25; W 0.32 3.09 -3.17; W -0.31 3.09 3.18; W -1.26 1.06 -4.19; W 1.26 1.06 4.19; W 1.90 1.06 -4.19; W -1.90 1.06 4.19; W -4.80 -0.85 0.02; W 4.80 -0.86 -0.02; W -4.36 2.03 -1.23; W 4.36 2.03 1.24; W -2.85 3.08 -3.18; W 2.85 3.08 3.19; W 0.32 -0.94 -5.18; W -0.32 -0.94 5.19; W 0.32 -3.95 -4.19; W -0.32 -3.95 4.20; W -4.44 -1.93 -3.18; W 4.44 -1.93 3.19; W -2.85 -0.94 -5.18; W 2.85 -0.94 5.18; W -4.43 1.06 -4.19; W 4.43 1.06 4.20; W 3.49 -0.94 -5.18; W -3.48 -0.94 5.18; W -6.02 0.06 -2.17; W 6.03 0.06 2.17; W 0.32 2.07 -6.17; W -0.31 2.07 6.18; W -5.07 1.06 4.20; W 5.08 1.06 -4.19; W -1.26 4.07 -5.18; W 1.27 4.07 5.18; W -1.26 -2.94 -6.17; W 1.27 -2.94 6.17; W -6.66 0.06 2.17; W 6.66 0.06 -2.16; W 1.91 -2.94 -6.18; W -1.90 -2.94 6.18; W -2.85 2.07 -6.17; W 2.85 2.07 6.18; W -1.27 0.07 -7.19; W 1.27 0.06 7.19; W 3.49 2.07 -6.18; W -3.49 2.07 6.18; W 1.90 0.07 -7.18; W -1.90 0.07 7.19; W -6.02 -0.94 -5.18; W 6.02 -0.94 5.18; W 0.31 -1.94 -8.18; W -0.31 -1.94 8.18; W -4.43 0.07 -7.18; W 4.44 0.07 7.19; W 5.07 0.06 -7.19; W -5.07 0.06 7.19; W -1.27 3.07 -8.18; W 1.27 3.07 8.19; W -2.85 -1.94 -8.18; W 2.86 -1.94 8.19; W 1.90 3.07 -8.18; W -1.90 3.07 8.19; W 3.48 -1.94 -8.18; W -3.48 -1.94 8.19; W 0.32 1.08 -9.17; W -0.31 1.08 9.17; W -2.85 1.07 -9.17; W 2.86 1.07 9.17; W 3.48 1.08 -9.17; W -3.48 1.07 9.17; W -1.27 -3.93 -9.17; W 1.27 -3.93 9.17; W -1.27 -0.95 -10.18; W 1.28 -0.95 10.18; W 1.90 -0.94 -10.18; W -1.89 -0.95 10.18; W -7.60 0.06 -7.18; W 7.61 0.06 7.19; W 0.31 4.06 -10.18; W -0.31 4.06 10.18; W -6.02 1.08 -9.17; W 6.03 1.07 9.17; W -4.44 -0.95 -10.18; W 4.44 -0.95 10.18; W 5.07 -0.95 -10.18; W -5.06 -0.95 10.18; W -1.28 2.08 -11.19; W 1.28 2.08 11.20; W 1.89 2.08 -11.19; W -1.89 2.08 11.20; W 0.30 -2.93 -11.19; W -0.30 -2.93 11.20; W -2.87 -2.93 -11.19; W 2.87 -2.93 11.20; W 0.37 0.07 -12.11; W -0.37 0.07 12.11; W -4.45 2.08 -11.19; W 4.45 2.08 11.20; W -2.79 0.07 -12.11; W 2.80 0.07 12.11; W 3.54 0.07 -12.11; W -3.54 0.07 12.11; W -5.96 0.07 -12.11; W 5.97 0.07 12.11; W -1.58 -1.97 -13.34; W 1.59 -1.97 -13.34; W 0.00 3.04 -13.34; W 6.71 0.07 -12.11; W -6.71 0.07 12.11; W -4.75 -1.97 -13.34; W 4.76 -1.97 -13.34"}, "run_times": ["relaxations with the learned potential PET-MAD, which propose the guest's sites, 4 runs (128 to 130 atoms): 52 to 187 s each on 16 vCPUs (AMD EPYC, Intel Xeon).", "r²SCAN relaxation, 4 runs (128 to 129 atoms): 159 to 517 s each on 8 vCPUs (AMD EPYC).", "r²SCAN single point, with a search for lower electronic states, in the DFT code (128 atoms): 39 s on one H200.", "r²SCAN single point, with a search for lower electronic states, in the DFT code, 3 runs (128 to 130 atoms): 396 to 1,520 s each on 16 vCPUs (AMD EPYC, Intel Xeon).", "PBEsol stresses of the perfect crystal, for its lattice, in the DFT code (1 atoms): 4 s on 16 vCPUs (AMD EPYC).", "PBEsol single point, with a search for lower electronic states, in the DFT code, 2 runs (128 atoms): 17 to 18 s each on one H200.", "RPBE stresses of the perfect crystal, for its lattice, in the DFT code (1 atoms): 5 s on 16 vCPUs (AMD EPYC).", "RPBE single point, with a search for lower electronic states, in the DFT code, 2 runs (128 atoms): 18 s each on one H200.", "r²SCAN relaxation, 10 runs (130 to 131 atoms): 195 to 1,434 s each on 16 vCPUs (AMD EPYC, Intel Xeon).", "r²SCAN relaxation, 7 runs (130 to 131 atoms): 17 to 27 s each on one H100.", "r²SCAN single point, with a search for lower electronic states, in the DFT code, 7 runs (130 to 131 atoms): 58 to 96 s each on one H100.", "PBEsol single point, with a search for lower electronic states, in the DFT code, 5 runs (130 to 131 atoms): 26 to 55 s each on one H100.", "RPBE single point, with a search for lower electronic states, in the DFT code, 5 runs (130 to 131 atoms): 25 to 51 s each on one H100."]}